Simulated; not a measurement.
{"series": "Pairs of Sn on a site of Ga with a defect between the sites in wurtzite GaN, at the charge +2", "what_changes": "the partner", "about": "These values are gathered from the members' own records, and the series may have further members that aren't given here. A pair of members is compared in the methods that have both. The methods disagree on it if two put it in opposite orders, each by more than any stated margin, and it's otherwise too close to tell if one is within that margin. Signs are counted likewise. A percentage is null where the mean size is within the margin. Agreement between methods doesn't show that they're right.", "quantities": [{"quantity": "the relaxation volume with the Fermi level tied to the conduction band's edge, in Å³", "methods_and_checks": ["Plane-wave PAW DFT, from supercells' stresses, with each method on its own lattice. Against measurements, and as a share of their mean size, HSE06 missed the volumes of 12 dopants in Si, Ge, GaAs and diamond by 20% on average, the pressure shifts of 16 levels in Si, Ge, GaAs and InP by 19%, and the traceless dipoles of 6 defects in Si and diamond by 26%, with every clear sign right. Most of those levels' shifts are largely the band's own. No other host was checked, and so no oxide or nitride."], "members": [{"member": "an interstitial H", "note": "In the search this pair lay above its separated parts at every Fermi level, so it isn't bound, and would last only while they can't move.", "HSE06": 23.5, "DD-r²SCAN": 23.1, "r²SCAN": 23.4}, {"member": "an interstitial N", "note": "In the search this pair lay above its separated parts at every Fermi level, so it isn't bound, and would last only while they can't move.", "HSE06": 32.2, "DD-r²SCAN": 31.7, "r²SCAN": 32.0}], "agreement": {"margin": 0.7, "all methods": {"on_each_member's_sign": {"agree": 2, "disagree": 0}, "on_each_pair's_order": {"agree": 1, "disagree": 0}}, "DD-r²SCAN against HSE06": {"on_each_member's_sign": {"agree": 2, "disagree": 0}, "on_each_pair's_order": {"agree": 1, "disagree": 0}, "mean_difference": -0.45, "mean_absolute_difference_as_percent_of_the_mean_size": 1.6, "mean_absolute_difference_in_changes_between_members_as_percent_of_their_mean_size": 1.1}, "r²SCAN against HSE06": {"on_each_member's_sign": {"agree": 2, "disagree": 0}, "on_each_pair's_order": {"agree": 1, "disagree": 0}, "mean_difference": -0.15, "mean_absolute_difference_as_percent_of_the_mean_size": 0.5, "mean_absolute_difference_in_changes_between_members_as_percent_of_their_mean_size": 1.1}}}]}